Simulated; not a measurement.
{"formula": "Ba3In2Al3", "space_group": "P6_3/mmc", "property": "surface energy and work function", "of": {"face": "(1 0 -1 1)", "termination": "half a plane of Ba, with BaAl at 0.22 Å beneath it as cut"}, "method": {"name": "r²SCAN on a slab", "program": "dft"}, "notes": ["The cut leaves half of one plane on each side, and a face that ends in a whole plane can have very different values.", "The cut breaks 17.3 Ba–Al (3.58 to 4.10 Å), 11.2 Ba–In (3.56 to 3.92 Å), 7.1 Ba–Ba (3.66 to 4.05 Å) and 4.1 Al–Al (2.78 Å) bonds per nm², for the two new faces together.", "The slab is bare and stoichiometric. A learned potential (PET-OMat) chose its cut and starting positions, from which r²SCAN relaxed it."], "caution": "Some of these results are doubtful; see the notes after them.", "values": {"surface_energy_J_per_m2": null, "work_function_eV": null}, "structure": {"cell": {"a": 6.153, "c": 15.094}, "sites": [["Ba", "2a", 0, 0, 0], ["Ba", "4f", "1/3", "2/3", 0.1288], ["In", "4f", "1/3", "2/3", 0.6104], ["Al", "6h", 0.8495, 0.699, 0.25]], "relaxed_in": "r²SCAN", "starting_structure": "a guess, made by putting other elements into another crystal's structure, and relaxing or resizing it with learned potentials", "slab": {"atoms": 96, "thickness_A": 15.1, "surface_cell": {"a": 12.31, "b": 16.3, "gamma": 79.1}}}, "ground_state": {"method": "r²SCAN", "program": "dft", "energy_above_hull_meV_per_atom": 5, "magnetic_order": "none"}, "notes_on_the_results": {"notes": ["More than 3.5 Å below the face, neighbouring atoms move 0.6 Å against each other as the slab relaxes, so it may no longer be a piece of this crystal. So its figures are unreliable, and none is given as a value."], "on_the_method": {"known_error": "None applies, since it gives no value."}}, "run_times": {"this_property": ["The learned potential PET-OMat, first guess at the structure, which DFT may not use (16 atoms): 9 s on 4 vCPUs (Intel Xeon).", "The learned potential PET-OMat, screening and relaxations of candidate slabs, 3 runs (at most 112 atoms): from 67 s (1 face) to 4.9 min (14 faces) on 16 vCPUs (Intel Xeon), summing to 7.9 min.", "r²SCAN relaxation in a fixed cell, 6 runs (cell with vacuum): from 39 s (32 atoms, 18 k-points, 7 steps) to 4.8 min (96 atoms, 9 k-points, 7 steps) on 16 vCPUs, summing to 16 min.", "r²SCAN single point, 10 runs: from 26 s (32 atoms, 270 k-points) to 5.5 min (96 atoms, 20 k-points, cell with vacuum) on 16 vCPUs, summing to 15 min.", "Together these used 10 vCPU-hours.", "These runs were for 6 cuts of its faces together."]}}